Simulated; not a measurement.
{"material": "I4₁22 CdAs₂(100) on P-3m1 Ge₂As₂Te₅(0001)", "family": "junctions of semiconductors and insulators", "design": {"substrate": "Ge2As2Te5", "film": "CdAs2", "fit": 1}, "method": "One abrupt interface between two stoichiometric slabs in vacuum, at 0 K, with the film strained to the substrate. Indices are on the axes of each space group's standard setting. Each crystal was relaxed beforehand in r²SCAN+rVV10 in VASP. The learned potential PET-MAD ranked its faces and endings, and with D3 chose the arrangement, and but for magnetic metals and some other magnets set the film's thinning and inner displacements and each slab's far face, which DFT holds as they are. r²SCAN+rVV10 in our DFT code (PAW, 480 eV, dipole correction) relaxed up to 6 Å on each side of the interface, and the same atoms of each slab alone, for up to three pairs of endings. The values are those of the pair with the highest work of separation less the cost of its two cuts, which is the potential's less what the bare slabs gain in DFT. Band edges are those of the unstrained bulk crystals in HSE06, plus any spin–orbit shift from r²SCAN in VASP, lined up by the atoms' potentials in each slab's middle, and followed to the interface along any field there.", "check_against_measurements": {"summary": "The valence offsets were compared with published measurements on 103 pairs, whatever face was measured, and the conduction offsets on 40, many of them derived from measured gaps. They were 0.91 and 0.93 eV off (root mean square). Half of the valence offsets were within 0.38 eV, but 19 missed by over 1 eV, and the worst by 3.9 eV. Sorted afterwards, those with a face that is said to be made neutral by a partly filled plane, or with a warning of a field, did no better than predicting no change, and those with a gap of over 6 eV were about 1.2 eV off. The work and the dipole are unchecked. About a fifth of the library was added after this comparison: most of its magnets, ordered alloys and semimetals, every crystal of over 24 atoms, and those with Pr, Nd or a noble gas.", "properties": {"valence offset": {"bar": "missed, with a mean error in a change of 0.92 eV, against a bar of 0.35 and 1.76 for predicting no change", "least_change_taken_as_resolved": "0.95 eV"}, "conduction offset": {"bar": "missed, with a mean error in a change of 0.70 eV, against a bar of 0.35 and 1.42 for predicting no change", "least_change_taken_as_resolved": "0.95 eV"}}}, "known_limit": "Our DFT code often warns that a k-mesh, which is shifted off Γ, lacks the crystal's symmetry. For 107 bulk crystals with that warning, the HSE06 gaps were within 0.1 eV of VASP's. Its effect on the slabs is untested.", "warnings": ["Spin–orbit coupling may close or invert Ge₂As₂Te₅'s gap, which these edges don't allow for, so they may be out by a few tenths of an eV.", "Nothing tests how far the two crystals would react in time, or whether this interface could be grown. Other faces, endings or oxygen contents can give very different values."], "caution": "Some of these results are doubtful; see the notes after them.", "substrate": {"formula": "Ge2As2Te5", "space_group": "P-3m1", "lattice_lengths_A": [4.111, 4.111, 16.885], "face": "(0001)", "cells_in_the_ending": 1, "outer_planes_before_relaxing": "Te, As at 1.5 Å", "on_the_relaxed_bare_face": "each element's outermost atom lies at a depth of 0.0 Å for Te, 1.5 Å for As and 5.1 Å for Ge", "hse06_gap_eV": 0.45, "r2scan_rvv10_gap_without_spin_orbit_coupling_eV": 0.33, "spin_orbit_coupling_included": true, "bare_ionisation_energy_eV": 4.77, "bare_electron_affinity_eV": 4.32}, "film": {"formula": "CdAs2", "space_group": "I4_122", "lattice_lengths_A": [7.997, 7.997, 4.701], "face": "(100)", "cells_in_the_ending": 1, "outer_planes_before_relaxing": "Cd, As at 0.5 Å, As₂ at 2.0 Å (the cut goes through a plane of Cd₂, and leaves it partly filled, with Cd)", "on_the_relaxed_bare_face": "each element's outermost atom lies at a depth of 0.0 Å for Cd and 0.0 Å for As", "note": "The lattice lengths are the unstrained crystal's, and the bare levels the strained film's.", "hse06_gap_eV": 0.91, "r2scan_rvv10_gap_without_spin_orbit_coupling_eV": 0.6, "spin_orbit_coupling_included": true, "bare_ionisation_energy_eV": 4.54, "bare_electron_affinity_eV": 3.63}, "fit": "3 cells of CdAs₂(100) on 8 of Ge₂As₂Te₅(0001), with [010] along [11-20], in 117.1 Å² and 252 atoms; the film is strained by +2.8% and +1.0% in the plane and −2.5% along its normal", "values": {"valence_offset_eV": 0.21, "conduction_offset_eV": 0.67, "work_of_separation_J_per_m2": 0.36, "shortest_distance_across_A": 2.86, "interface_dipole_eV": -0.02, "alignment": "staggered (type II), with the lower conduction edge in Ge₂As₂Te₅ and the higher valence edge in CdAs₂"}, "standard_errors": {"valence_offset_eV": 0.2, "conduction_offset_eV": 0.2, "interface_dipole_eV": 0.2}, "definitions": {"valence_offset_eV": "The film's valence edge less the substrate's.", "conduction_offset_eV": "The film's conduction edge less the substrate's.", "work_of_separation_J_per_m2": "The energy to part the interface into two relaxed slabs, with the film still strained.", "shortest_distance_across_A": "The shortest distance between an atom of the substrate and one of the film.", "interface_dipole_eV": "How far joining raises the film's levels against the substrate's, from where a common vacuum level puts them.", "standard_errors": "Rough allowances for tied endings, a field in a slab, charge in r²SCAN's bands or a semimetal's gap on the k-mesh. They aren't statistical, and leave out the method's own error."}, "search": ["the learned potential PET-MAD, with D3's dispersion, relaxed 32 placings, and has a work of separation of 0.53 J/m² for this one", "Ge₂As₂Te₅ ends, before relaxing and in one cell of its face, in Te, As at 1.5 Å", "CdAs₂ ends, before relaxing and in one cell of its face, in Cd, As at 0.5 Å, As₂ at 2.0 Å (the cut goes through a plane of Cd₂, and leaves it partly filled, with Cd)", "CdAs₂ is chiral, and the search may have laid it in either hand"], "other_endings": [], "bonding": "shortest distance across 2.86 Å (Cd–Te, the film's atom first); contacts within 1.17 times their covalent radii and 0.7 Å of both atoms' shortest: Cd–Te 4.3 per nm² at 2.86–3.21 Å", "structure": {"cell_A": [[8.222, 0.0, 0.0], [0.0, 14.241, 0.0], [0.0, 0.0, 69.12]], "symbols": "Te As Te Ge Te Ge Te As Te Te As Te Ge Te Ge Te As Te Te As Te Ge Te Ge Te As Te Te As Te Ge Te Ge Te As Te Te As Te Ge Te Ge Te As Te Te As Te Ge Te Ge Te As Te Te As Te Ge Te Ge Te As Te Te As Te Ge Te Ge Te As Te Te As Te Ge Te Ge Te As Te Te As Te Ge Te Ge Te As Te Te As Te Ge Te Ge Te As Te Te As Te Ge Te Ge Te As Te Te As Te Ge Te Ge Te As Te Te As Te Ge Te Ge Te As Te Te As Te Ge Te Ge Te As Te Te As Te Ge Te Ge Te As Te Cd As As As As Cd Cd As As As As Cd Cd As As As As Cd Cd As As As As Cd Cd As As As As Cd Cd As As As As Cd Cd As As As As Cd Cd As As As As Cd Cd As As As As Cd Cd As As As As Cd Cd As As As As Cd Cd As As As As Cd Cd As As As As Cd Cd As As As As Cd Cd As As As As Cd Cd As As As As Cd Cd As As As As Cd Cd As As As As Cd", "substrate_atoms": 144, "positions_from_the_learned_potential_A": [[2.06, 1.19, 6.5], [0.0, 0.0, 8.07], [0.0, 2.37, 9.9], [2.06, 1.19, 11.59], [0.0, 0.0, 13.37], [-0.0, 2.37, 15.14], [2.06, 1.19, 16.84], [0.0, 0.0, 18.71], [-0.0, 2.37, 20.24], [2.06, 1.19, 23.38], [0.0, 0.0, 24.91], [-0.0, 2.37, 26.78], [2.06, 1.19, 28.48], [0.0, 0.0, 30.25], [-0.0, 2.37, 32.03], [2.03, 1.16, 33.7], [0.01, 0.02, 35.51], [8.16, 2.33, 37.1], [6.17, 1.19, 6.5], [4.11, 0.0, 8.07], [4.12, 2.37, 9.9], [6.17, 1.19, 11.59], [4.11, 14.24, 13.37], [4.11, 2.37, 15.14], [6.17, 1.19, 16.84], [4.11, 14.24, 18.71], [4.11, 2.37, 20.24], [6.17, 1.19, 23.38], [4.11, 14.24, 24.91], [4.11, 2.37, 26.78], [6.17, 1.19, 28.48], [4.11, 14.24, 30.25], [4.11, 2.37, 32.03], [6.11, 1.23, 33.74], [4.12, 0.05, 35.56], [4.16, 2.36, 37.12], [4.11, 4.75, 6.5], [2.06, 3.56, 8.07], [2.06, 5.94, 9.9], [4.11, 4.75, 11.59], [2.06, 3.56, 13.37], [2.06, 5.93, 15.14], [4.11, 4.75, 16.84], [2.06, 3.56, 18.71], [2.06, 5.93, 20.24], [4.11, 4.75, 23.38], [2.06, 3.56, 24.91], [2.06, 5.93, 26.78], [4.11, 4.75, 28.48], [2.06, 3.56, 30.25], [2.06, 5.93, 32.03], [4.1, 4.74, 33.75], [2.16, 3.55, 35.5], [2.15, 5.78, 37.1], [2.06, 8.31, 6.5], [0.0, 7.12, 8.07], [0.0, 9.5, 9.9], [2.06, 8.31, 11.59], [-0.0, 7.12, 13.37], [-0.0, 9.49, 15.14], [2.06, 8.31, 16.84], [-0.0, 7.12, 18.71], [-0.0, 9.49, 20.24], [2.06, 8.31, 23.38], [-0.0, 7.12, 24.91], [-0.0, 9.49, 26.78], [2.06, 8.31, 28.48], [-0.0, 7.12, 30.25], [-0.0, 9.49, 32.03], [2.1, 8.31, 33.84], [0.01, 6.84, 35.69], [8.19, 9.49, 37.12], [0.0, 4.75, 6.5], [6.17, 3.56, 8.07], [6.17, 5.94, 9.9], [-0.0, 4.75, 11.59], [6.17, 3.56, 13.37], [6.17, 5.93, 15.14], [-0.0, 4.75, 16.84], [6.17, 3.56, 18.71], [6.17, 5.93, 20.24], [-0.0, 4.75, 23.38], [6.17, 3.56, 24.91], [6.17, 5.93, 26.78], [-0.0, 4.75, 28.48], [6.17, 3.56, 30.25], [6.17, 5.93, 32.03], [0.02, 4.75, 33.78], [6.14, 3.46, 35.58], [6.37, 5.86, 37.44], [6.17, 8.31, 6.5], [4.11, 7.12, 8.07], [4.12, 9.5, 9.9], [6.17, 8.31, 11.59], [4.11, 7.12, 13.37], [4.11, 9.49, 15.14], [6.17, 8.31, 16.84], [4.11, 7.12, 18.71], [4.11, 9.49, 20.24], [6.17, 8.31, 23.38], [4.11, 7.12, 24.91], [4.11, 9.49, 26.78], [6.17, 8.31, 28.48], [4.11, 7.12, 30.25], [4.11, 9.49, 32.03], [6.17, 8.29, 33.79], [4.12, 7.33, 35.54], [4.09, 9.53, 37.18], [4.11, 11.87, 6.5], [2.06, 10.68, 8.07], [2.06, 13.06, 9.9], [4.11, 11.87, 11.59], [2.06, 10.68, 13.37], [2.06, 13.05, 15.14], [4.11, 11.87, 16.84], [2.06, 10.68, 18.71], [2.06, 13.05, 20.24], [4.11, 11.87, 23.38], [2.06, 10.68, 24.91], [2.06, 13.05, 26.78], [4.11, 11.87, 28.48], [2.06, 10.68, 30.25], [2.06, 13.05, 32.03], [4.11, 11.87, 33.75], [1.91, 10.59, 35.54], [1.94, 13.21, 37.1], [0.0, 11.87, 6.5], [6.17, 10.68, 8.07], [6.17, 13.06, 9.9], [-0.0, 11.87, 11.59], [6.17, 10.68, 13.37], [6.17, 13.05, 15.14], [-0.0, 11.87, 16.84], [6.17, 10.68, 18.71], [6.17, 13.05, 20.24], [-0.0, 11.87, 23.38], [6.17, 10.68, 24.91], [6.17, 13.05, 26.78], [-0.0, 11.87, 28.48], [6.17, 10.68, 30.25], [6.17, 13.05, 32.03], [8.22, 11.85, 33.74], [5.98, 10.82, 35.58], [6.11, 13.09, 37.15], [4.9, 9.16, 62.62], [6.61, 12.01, 62.57], [8.01, 13.4, 61.13], [4.97, 11.13, 60.96], [6.51, 9.8, 59.55], [0.29, 11.67, 59.16], [4.45, 12.93, 58.92], [2.31, 9.87, 58.65], [3.79, 11.03, 57.13], [0.83, 13.44, 57.13], [2.31, 12.24, 55.6], [4.36, 9.25, 55.16], [0.26, 10.48, 55.16], [6.42, 12.24, 54.77], [7.91, 13.41, 53.23], [4.94, 11.07, 53.23], [6.42, 9.87, 51.7], [0.25, 11.63, 51.27], [4.37, 12.85, 51.27], [2.31, 9.86, 50.87], [3.79, 11.03, 49.34], [0.83, 13.44, 49.33], [2.31, 12.24, 47.81], [4.36, 9.25, 47.37], [0.26, 10.48, 47.37], [6.42, 12.24, 46.97], [7.91, 13.41, 45.44], [4.94, 11.07, 45.44], [6.41, 9.85, 43.94], [0.27, 11.62, 43.46], [4.34, 12.9, 43.48], [2.3, 9.84, 43.2], [3.98, 10.91, 41.77], [0.98, 13.32, 41.41], [2.79, 12.21, 40.17], [1.25, 10.26, 39.47], [4.9, 4.42, 62.62], [6.61, 7.26, 62.57], [8.01, 8.65, 61.13], [4.97, 6.38, 60.96], [6.51, 5.06, 59.55], [0.29, 6.92, 59.16], [4.45, 8.18, 58.92], [2.31, 5.12, 58.65], [3.79, 6.29, 57.13], [0.83, 8.7, 57.13], [2.31, 7.49, 55.6], [4.36, 4.51, 55.16], [0.26, 5.73, 55.16], [6.42, 7.49, 54.77], [7.91, 8.66, 53.23], [4.94, 6.32, 53.23], [6.42, 5.12, 51.7], [0.25, 6.88, 51.27], [4.37, 8.11, 51.27], [2.31, 5.12, 50.87], [3.79, 6.29, 49.34], [0.83, 8.7, 49.33], [2.31, 7.49, 47.81], [4.36, 4.51, 47.37], [0.26, 5.73, 47.37], [6.42, 7.49, 46.97], [7.91, 8.66, 45.44], [4.94, 6.32, 45.44], [6.41, 5.11, 43.94], [0.29, 6.83, 43.53], [4.39, 8.05, 43.31], [2.31, 5.17, 42.94], [3.75, 6.34, 41.35], [0.69, 8.78, 41.69], [2.1, 7.58, 40.09], [0.25, 5.69, 39.52], [4.9, 13.91, 62.62], [6.61, 2.51, 62.57], [8.01, 3.9, 61.13], [4.97, 1.63, 60.96], [6.51, 0.31, 59.55], [0.29, 2.17, 59.16], [4.45, 3.44, 58.92], [2.31, 0.38, 58.65], [3.79, 1.54, 57.13], [0.83, 3.95, 57.13], [2.31, 2.75, 55.6], [4.36, 14.0, 55.16], [0.26, 0.99, 55.16], [6.42, 2.74, 54.77], [7.91, 3.91, 53.23], [4.94, 1.58, 53.23], [6.42, 0.37, 51.7], [0.25, 2.13, 51.27], [4.37, 3.36, 51.27], [2.31, 0.37, 50.87], [3.79, 1.54, 49.34], [0.83, 3.95, 49.33], [2.31, 2.75, 47.81], [4.36, 14.0, 47.37], [0.26, 0.99, 47.37], [6.42, 2.74, 46.97], [7.91, 3.91, 45.44], [4.94, 1.58, 45.44], [6.43, 0.37, 43.93], [0.27, 2.1, 43.45], [4.35, 3.39, 43.41], [2.34, 0.42, 42.96], [3.9, 1.6, 41.5], [0.82, 3.88, 41.46], [2.5, 2.9, 40.03], [1.15, 0.76, 39.35]], "relaxed_positions_A": [[2.06, 1.19, 6.5], [0.0, 0.0, 8.07], [0.0, 2.37, 9.9], [2.06, 1.19, 11.59], [0.0, 0.0, 13.37], [0.0, 2.37, 15.14], [2.06, 1.19, 16.84], [0.0, 0.0, 18.71], [0.0, 2.37, 20.24], [2.06, 1.19, 23.38], [0.0, 0.0, 24.91], [0.0, 2.37, 26.78], [2.06, 1.19, 28.48], [0.0, 0.0, 30.25], [0.0, 2.37, 32.03], [2.02, 1.14, 33.71], [0.01, 0.05, 35.57], [8.18, 2.29, 37.15], [6.17, 1.19, 6.5], [4.11, 0.0, 8.07], [4.12, 2.37, 9.9], [6.17, 1.19, 11.59], [4.11, 14.24, 13.37], [4.11, 2.37, 15.14], [6.17, 1.19, 16.84], [4.11, 14.24, 18.71], [4.11, 2.37, 20.24], [6.17, 1.19, 23.38], [4.11, 14.24, 24.91], [4.11, 2.37, 26.78], [6.17, 1.19, 28.48], [4.11, 14.24, 30.25], [4.11, 2.37, 32.03], [6.12, 1.22, 33.73], [4.12, 0.07, 35.59], [4.16, 2.36, 37.16], [4.11, 4.75, 6.5], [2.06, 3.56, 8.07], [2.06, 5.94, 9.9], [4.11, 4.75, 11.59], [2.06, 3.56, 13.37], [2.06, 5.93, 15.14], [4.11, 4.75, 16.84], [2.06, 3.56, 18.71], [2.06, 5.93, 20.24], [4.11, 4.75, 23.38], [2.06, 3.56, 24.91], [2.06, 5.93, 26.78], [4.11, 4.75, 28.48], [2.06, 3.56, 30.25], [2.06, 5.93, 32.03], [4.1, 4.73, 33.73], [2.23, 3.63, 35.51], [2.2, 5.82, 37.12], [2.06, 8.31, 6.5], [0.0, 7.12, 8.07], [0.0, 9.5, 9.9], [2.06, 8.31, 11.59], [0.0, 7.12, 13.37], [0.0, 9.49, 15.14], [2.06, 8.31, 16.84], [0.0, 7.12, 18.71], [0.0, 9.49, 20.24], [2.06, 8.31, 23.38], [0.0, 7.12, 24.91], [0.0, 9.49, 26.78], [2.06, 8.31, 28.48], [0.0, 7.12, 30.25], [0.0, 9.49, 32.03], [2.09, 8.3, 33.83], [0.02, 6.87, 35.74], [8.18, 9.5, 37.14], [0.0, 4.75, 6.5], [6.17, 3.56, 8.07], [6.17, 5.94, 9.9], [0.0, 4.75, 11.59], [6.17, 3.56, 13.37], [6.17, 5.93, 15.14], [0.0, 4.75, 16.84], [6.17, 3.56, 18.71], [6.17, 5.93, 20.24], [0.0, 4.75, 23.38], [6.17, 3.56, 24.91], [6.17, 5.93, 26.78], [0.0, 4.75, 28.48], [6.17, 3.56, 30.25], [6.17, 5.93, 32.03], [0.01, 4.75, 33.78], [6.19, 3.47, 35.68], [6.41, 5.79, 37.44], [6.17, 8.31, 6.5], [4.11, 7.12, 8.07], [4.12, 9.5, 9.9], [6.17, 8.31, 11.59], [4.11, 7.12, 13.37], [4.11, 9.49, 15.14], [6.17, 8.31, 16.84], [4.11, 7.12, 18.71], [4.11, 9.49, 20.24], [6.17, 8.31, 23.38], [4.11, 7.12, 24.91], [4.11, 9.49, 26.78], [6.17, 8.31, 28.48], [4.11, 7.12, 30.25], [4.11, 9.49, 32.03], [6.19, 8.28, 33.75], [4.06, 7.38, 35.53], [4.07, 9.52, 37.2], [4.11, 11.87, 6.5], [2.06, 10.68, 8.07], [2.06, 13.06, 9.9], [4.11, 11.87, 11.59], [2.06, 10.68, 13.37], [2.06, 13.05, 15.14], [4.11, 11.87, 16.84], [2.06, 10.68, 18.71], [2.06, 13.05, 20.24], [4.11, 11.87, 23.38], [2.06, 10.68, 24.91], [2.06, 13.05, 26.78], [4.11, 11.87, 28.48], [2.06, 10.68, 30.25], [2.06, 13.05, 32.03], [4.12, 11.86, 33.74], [1.91, 10.69, 35.59], [1.96, 13.17, 37.14], [0.0, 11.87, 6.5], [6.17, 10.68, 8.07], [6.17, 13.06, 9.9], [0.0, 11.87, 11.59], [6.17, 10.68, 13.37], [6.17, 13.05, 15.14], [0.0, 11.87, 16.84], [6.17, 10.68, 18.71], [6.17, 13.05, 20.24], [0.0, 11.87, 23.38], [6.17, 10.68, 24.91], [6.17, 13.05, 26.78], [0.0, 11.87, 28.48], [6.17, 10.68, 30.25], [6.17, 13.05, 32.03], [8.22, 11.82, 33.74], [6.0, 10.8, 35.62], [6.1, 13.06, 37.16], [4.88, 9.14, 62.55], [6.59, 11.98, 62.51], [7.98, 13.37, 61.07], [4.95, 11.1, 60.89], [6.49, 9.77, 59.49], [0.27, 11.64, 59.1], [4.43, 12.9, 58.86], [2.28, 9.84, 58.59], [3.77, 11.01, 57.07], [0.8, 13.41, 57.06], [2.29, 12.21, 55.54], [4.34, 9.23, 55.1], [0.24, 10.45, 55.1], [6.4, 12.21, 54.71], [7.88, 13.38, 53.17], [4.91, 11.04, 53.17], [6.4, 9.84, 51.64], [0.23, 11.6, 51.21], [4.35, 12.82, 51.2], [2.28, 9.84, 50.81], [3.77, 11.01, 49.27], [0.8, 13.41, 49.27], [2.29, 12.21, 47.74], [4.34, 9.23, 47.31], [0.24, 10.45, 47.31], [6.4, 12.21, 46.91], [7.88, 13.38, 45.38], [4.91, 11.04, 45.37], [6.39, 9.82, 43.85], [0.29, 11.54, 43.53], [4.38, 12.83, 43.37], [2.34, 9.84, 43.12], [4.02, 10.86, 41.62], [0.97, 13.27, 41.43], [2.79, 12.26, 40.1], [1.1, 10.37, 39.62], [4.88, 4.39, 62.55], [6.59, 7.23, 62.51], [7.98, 8.62, 61.07], [4.95, 6.35, 60.89], [6.49, 5.03, 59.49], [0.27, 6.89, 59.1], [4.43, 8.16, 58.86], [2.28, 5.09, 58.59], [3.77, 6.26, 57.07], [0.8, 8.67, 57.06], [2.29, 7.47, 55.54], [4.34, 4.48, 55.1], [0.24, 5.7, 55.1], [6.4, 7.46, 54.71], [7.88, 8.63, 53.17], [4.91, 6.29, 53.17], [6.4, 5.09, 51.64], [0.23, 6.85, 51.21], [4.35, 8.08, 51.2], [2.28, 5.09, 50.81], [3.77, 6.26, 49.27], [0.8, 8.67, 49.27], [2.29, 7.47, 47.74], [4.34, 4.48, 47.31], [0.24, 5.7, 47.31], [6.4, 7.46, 46.91], [7.88, 8.63, 45.38], [4.91, 6.29, 45.37], [6.4, 5.09, 43.85], [0.3, 6.79, 43.55], [4.38, 7.99, 43.27], [2.3, 5.15, 42.9], [3.76, 6.29, 41.28], [0.69, 8.73, 41.64], [2.15, 7.6, 40.01], [0.27, 5.73, 39.68], [4.88, 13.88, 62.55], [6.59, 2.49, 62.51], [7.98, 3.88, 61.07], [4.95, 1.6, 60.89], [6.49, 0.28, 59.49], [0.27, 2.14, 59.1], [4.43, 3.41, 58.86], [2.28, 0.35, 58.59], [3.77, 1.51, 57.07], [0.8, 3.92, 57.06], [2.29, 2.72, 55.54], [4.34, 13.97, 55.1], [0.24, 0.96, 55.1], [6.4, 2.72, 54.71], [7.88, 3.89, 53.17], [4.91, 1.55, 53.17], [6.4, 0.34, 51.64], [0.23, 2.11, 51.21], [4.35, 3.33, 51.2], [2.28, 0.34, 50.81], [3.77, 1.51, 49.27], [0.8, 3.92, 49.27], [2.29, 2.72, 47.74], [4.34, 13.97, 47.31], [0.24, 0.96, 47.31], [6.4, 2.72, 46.91], [7.88, 3.89, 45.38], [4.91, 1.55, 45.37], [6.41, 0.35, 43.85], [0.29, 2.05, 43.49], [4.37, 3.34, 43.33], [2.37, 0.42, 42.92], [3.94, 1.57, 41.39], [0.78, 3.84, 41.46], [2.53, 2.96, 39.98], [1.08, 0.83, 39.57]], "largest_force_eV_per_A": 0.037}, "notes_on_the_results": {"warnings": ["CdAs₂'s bare levels, and so the dipole, are those of its partly filled plane, and may be far from a real surface's. So may the line-up, where the crystals hardly bond.", "In r²SCAN's narrower gaps the two crystals' bands overlap, so charge that passes between them may make the offsets too small."]}, "run_times": ["structure search with the learned potential PET-MAD and D3 (252 atoms): 378 s on 16 vCPUs (AMD EPYC).", "r²SCAN+rVV10 potentials and edges of a bulk crystal in our DFT code, 2 runs (6 to 9 atoms): 7 to 10 s each on 16 vCPUs (AMD EPYC, Intel Xeon).", "HSE06 band edges of a bulk crystal in our DFT code, 2 runs (6 to 9 atoms): 16 to 24 s each on 16 vCPUs (AMD EPYC, Intel Xeon).", "r²SCAN+rVV10 relaxation of a slab in our DFT code (252 atoms): 1,139 s on 60 vCPUs (Intel Xeon).", "r²SCAN+rVV10 single point of a slab in our DFT code (252 atoms): 911 s on 60 vCPUs (Intel Xeon).", "r²SCAN+rVV10 relaxation of a slab in our DFT code, 2 runs (108 to 144 atoms): 301 to 385 s each on 16 vCPUs (Intel Xeon).", "r²SCAN+rVV10 single point of a slab in our DFT code, 2 runs (108 to 144 atoms): 259 to 276 s each on 16 vCPUs (Intel Xeon).", "r²SCAN+rVV10 relaxation of a slab in our DFT code, with no result as it stopped with an error, 2 runs: 459 to 482 s each on 16 vCPUs (Intel Xeon)."]}